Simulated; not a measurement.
{"material": "P6₃/mmc Co(0001) on R-3m AgScO₂(0001)", "family": "metals on semiconductors and insulators", "design": {"substrate": "AgScO2", "film": "Co", "fit": 1}, "method": "One abrupt interface between two stoichiometric slabs in vacuum, at 0 K, with the film strained to the substrate. Indices are on the axes of each space group's standard setting. Each crystal was relaxed beforehand in r²SCAN+rVV10 in VASP. The learned potential PET-MAD ranked its faces and endings, and with D3 chose the arrangement, and but for magnetic metals and some other magnets set the film's thinning and inner displacements and each slab's far face, which DFT holds as they are. r²SCAN+rVV10 in our DFT code (PAW, 480 eV, dipole correction) relaxed up to 6 Å on each side of the interface, and the same atoms of each slab alone, for up to three pairs of endings. The values are those of the pair with the highest work of separation less the cost of its two cuts, which is the potential's less what the bare slabs gain in DFT. Band edges are those of the unstrained bulk crystals in HSE06, plus any spin–orbit shift from r²SCAN in VASP, lined up by the atoms' potentials in each slab's middle, and followed to the interface along any field there.", "check_against_measurements": {"summary": "The barriers were compared with published measurements on 249 pairs, whatever face was measured and with a pair's two barriers related by its measured gap, and were 0.45 eV off for electrons and 0.53 for holes (root mean square), with the largest misses on wide gaps. Their differences between two substrates under one metal beat predicting none, though for electrons only narrowly without the gaps of over 5 eV, but those between two metals on one substrate didn't: they were 0.44 eV off against 0.38, though 70% of those measured at 0.2 eV or more had the right sign. The works were compared with those of 62 pairs, mostly from liquid drops on ceramics or glass and then raised by 28% (the median by which the solid metals' calculated surface energies exceed their liquids' measured surface tensions), and were 0.76 J/m² too high on average, most of all on nitrides, SiC and diamond, and their differences were worse than predicting none (1.04 against 0.54 J/m²). The dipole is unchecked. Where two metals' barriers were calculated to differ by 0.65 eV or more, the measured difference was typically a third of that, so a ranking of metals is the calculation's, and may not hold in real contacts. The 25 electron barriers that were calculated at 0.6 eV or less, with 1.5 eV or more for holes, were 0.5 eV too low on average. About a fifth of the library was added after this comparison: most of its magnets, ordered alloys and semimetals, every crystal of over 24 atoms, and those with Pr, Nd or a noble gas. Eleven electron barriers with those metals, seven of them Cr's, were then 0.77 eV off, or 0.43 without Cr on BN, which was 2.2 eV too low. Three more were stopped unfinished.", "properties": {"electron barrier": {"bar": "missed, with an error in a change of substrate of 0.63 eV, against a bar of 0.40 and 1.31 for predicting no change", "least_change_taken_as_resolved": "0.65 eV"}, "hole barrier": {"bar": "missed, with an error in a change of substrate of 0.80 eV, against a bar of 0.40 and 1.71 for predicting no change", "least_change_taken_as_resolved": "0.8 eV"}}, "failed": {"a barrier's change between two metals on one substrate": "an error of 0.44 eV, against a bar of 0.40 and 0.38 for predicting no change", "work of separation": "an error in a change of 1.04 J/m², against a bar of 0.45 and 0.54 for predicting no change"}}, "known_limit": "Against measurements of liquid metals on crystals with a gap, this method's works of separation did worse than predicting no change. They are those of ideal, clean faces, and can be many times the measured ones, above all on diamond, SiC and nitrides. Our DFT code often warns that a k-mesh, which is shifted off Γ, lacks the crystal's symmetry. For 107 bulk crystals with that warning, the HSE06 gaps were within 0.1 eV of VASP's. Its effect on the slabs is untested.", "warnings": ["Nothing tests how far the two crystals would react in time, or whether this interface could be grown. Other faces, endings or oxygen contents can give very different values."], "caution": "Some of these results are doubtful; see the notes after them.", "substrate": {"formula": "AgScO2", "space_group": "R-3m", "lattice_lengths_A": [3.199, 3.199, 18.572], "face": "(0001)", "cells_in_the_ending": 2, "outer_planes_before_relaxing": "Ag, O₂ at 2.1 Å", "on_the_relaxed_bare_face": "each element's outermost atom lies at a depth of 0.0 Å for Ag, 1.4 Å for O and 2.4 Å for Sc", "hse06_gap_eV": 3.52, "r2scan_rvv10_gap_without_spin_orbit_coupling_eV": 2.52, "spin_orbit_coupling_included": true, "bare_ionisation_energy_eV": 4.56, "bare_electron_affinity_eV": 1.04}, "film": {"formula": "Co", "space_group": "P6_3/mmc", "lattice_lengths_A": [2.466, 2.466, 4.003], "face": "(0001)", "cells_in_the_ending": 1, "outer_planes_before_relaxing": "Co, Co at 2.0 Å", "note": "The lattice lengths are the unstrained crystal's, and the bare levels the strained film's.", "bare_work_function_eV": 5.19}, "fit": "7 cells of Co(0001) on 4 of AgScO₂(0001), with [41-50] along [1-210], in 35.5 Å² and 90 atoms; the film is strained by −1.9% and −1.9% in the plane and +2.1% along its normal", "values": {"electron_barrier_eV": 2.94, "hole_barrier_eV": 0.58, "work_of_separation_J_per_m2": 1.93, "shortest_distance_across_A": 2.52, "interface_dipole_eV": 1.21}, "standard_errors": {}, "definitions": {"electron_barrier_eV": "The substrate's conduction edge less the Fermi level.", "hole_barrier_eV": "The Fermi level less the substrate's valence edge.", "work_of_separation_J_per_m2": "The energy to part the interface into two relaxed slabs, with the film still strained.", "shortest_distance_across_A": "The shortest distance between an atom of the substrate and one of the film.", "interface_dipole_eV": "How far joining raises the film's levels against the substrate's, from where a common vacuum level puts them."}, "search": ["the learned potential PET-MAD, with D3's dispersion, relaxed 32 placings, and has a work of separation of 2.03 J/m² for this one", "AgScO₂(0001) is made neutral by a partly filled outer plane, and ends, before relaxing and in 2 cells of its face, in Ag, O₂ at 2.1 Å", "Co ends, before relaxing and in one cell of its face, in Co, Co at 2.0 Å", "the potential has no spin, and was given Ni in place of Co", "in the search, ferromagnetic Co kept its bulk's structure throughout"], "other_endings": [], "bonding": "shortest distance across 2.52 Å (Co–Ag, the film's atom first); contacts within 1.17 times their covalent radii and 0.7 Å of both atoms' shortest: Co–Ag 16.9 per nm² at 2.52–2.67 Å", "structure": {"cell_A": [[-6.399, 0.0, 0.0], [3.199, -5.541, 0.0], [0.0, 0.0, 43.2]], "symbols": "Ag O O Sc Sc O O Ag Ag O O Sc Sc O O Ag Ag O O Sc Sc O O Ag Ag O O Sc Sc O O Ag Ag O O Sc Sc O O Ag Ag O O Sc Sc O O Ag Co Co Co Co Co Co Co Co Co Co Co Co Co Co Co Co Co Co Co Co Co Co Co Co Co Co Co Co Co Co Co Co Co Co Co Co Co Co Co Co Co Co", "substrate_atoms": 48, "positions_from_the_learned_potential_A": [[-3.1, -3.63, 6.7], [-1.61, -2.77, 8.18], [-3.19, -5.53, 8.1], [-0.02, -1.85, 9.11], [-3.18, -1.83, 9.23], [-3.23, -3.71, 10.2], [-1.58, -0.91, 10.19], [-1.6, -0.92, 12.25], [-3.2, -3.69, 12.25], [-1.6, -0.92, 14.32], [-3.2, -3.69, 14.32], [0.0, -0.0, 15.34], [-1.6, -2.77, 15.34], [-3.2, -1.85, 16.37], [0.0, -1.85, 16.37], [0.0, -1.85, 18.44], [-3.2, -1.85, 18.44], [-0.03, -1.84, 20.49], [-3.15, -1.81, 20.48], [-3.2, -3.69, 21.47], [-1.57, -0.9, 21.63], [-1.62, -2.79, 22.57], [-4.77, -2.74, 22.47], [-3.63, -1.92, 24.14], [-4.7, -0.86, 6.7], [-3.21, -0.0, 8.18], [-4.79, -2.76, 8.1], [1.58, -4.62, 9.11], [-1.58, -4.6, 9.23], [-4.83, -0.94, 10.2], [0.02, -3.68, 10.19], [0.0, -3.69, 12.25], [-4.8, -0.92, 12.25], [-0.0, -3.69, 14.32], [-4.8, -0.92, 14.32], [1.6, -2.77, 15.34], [-3.2, -0.0, 15.34], [-1.6, -4.62, 16.37], [1.6, -4.62, 16.37], [1.6, -4.62, 18.44], [-1.6, -4.62, 18.44], [1.59, -4.63, 20.5], [-1.56, -4.58, 20.46], [-4.8, -0.91, 21.43], [0.02, -3.67, 21.57], [-3.23, -0.0, 22.56], [-3.14, -5.51, 22.5], [-1.62, -4.66, 24.12], [-0.12, -4.96, 36.5], [1.26, -5.22, 34.45], [-0.12, -4.96, 32.41], [1.26, -5.22, 30.37], [-0.12, -4.96, 28.32], [1.26, -5.22, 26.28], [2.17, -4.17, 36.5], [-2.86, -4.43, 34.45], [2.17, -4.17, 32.41], [-2.86, -4.43, 30.37], [2.17, -4.17, 28.32], [-2.86, -4.43, 26.28], [0.34, -2.58, 36.5], [-4.69, -2.85, 34.45], [0.34, -2.58, 32.41], [-4.69, -2.85, 30.37], [0.34, -2.58, 28.32], [-4.69, -2.85, 26.28], [-1.94, -3.37, 36.5], [-0.57, -3.64, 34.45], [-1.94, -3.37, 32.41], [-0.57, -3.64, 30.37], [-1.94, -3.37, 28.32], [-0.57, -3.64, 26.28], [-3.77, -1.79, 36.5], [-2.4, -2.05, 34.45], [-3.77, -1.79, 32.41], [-2.4, -2.05, 30.37], [-3.77, -1.79, 28.32], [-2.4, -2.05, 26.28], [-5.6, -0.21, 36.5], [-4.23, -0.47, 34.45], [-5.6, -0.21, 32.41], [-4.23, -0.47, 30.37], [-5.6, -0.21, 28.32], [-4.23, -0.47, 26.28], [-1.49, -1.0, 36.5], [-0.12, -1.26, 34.45], [-1.49, -1.0, 32.41], [-0.12, -1.26, 30.37], [-1.49, -1.0, 28.32], [-0.12, -1.26, 26.28]], "relaxed_positions_A": [[-3.1, -3.63, 6.7], [-1.61, -2.77, 8.18], [-3.19, -5.53, 8.1], [-0.02, -1.85, 9.11], [-3.18, -1.83, 9.23], [-3.23, -3.71, 10.2], [-1.58, -0.91, 10.19], [-1.6, -0.92, 12.25], [-3.2, -3.69, 12.25], [-1.6, -0.92, 14.32], [-3.2, -3.69, 14.32], [0.0, 0.0, 15.34], [-1.6, -2.77, 15.34], [-3.2, -1.85, 16.37], [0.0, -1.85, 16.37], [0.0, -1.85, 18.44], [-3.2, -1.85, 18.44], [-0.04, -1.85, 20.52], [-3.14, -1.81, 20.49], [-3.2, -3.69, 21.46], [-1.57, -0.91, 21.66], [-1.65, -2.8, 22.63], [-4.76, -2.74, 22.51], [-3.57, -1.93, 24.15], [-4.7, -0.86, 6.7], [-3.21, -0.0, 8.18], [-4.79, -2.76, 8.1], [1.58, -4.62, 9.11], [-1.58, -4.6, 9.23], [-4.83, -0.94, 10.2], [0.02, -3.68, 10.19], [0.0, -3.69, 12.25], [-4.8, -0.92, 12.25], [0.0, -3.69, 14.32], [-4.8, -0.92, 14.32], [1.6, -2.77, 15.34], [-3.2, 0.0, 15.34], [-1.6, -4.62, 16.37], [1.6, -4.62, 16.37], [1.6, -4.62, 18.44], [-1.6, -4.62, 18.44], [1.58, -4.64, 20.52], [-1.56, -4.58, 20.48], [-4.81, -0.92, 21.42], [0.02, -3.68, 21.6], [-3.24, -0.02, 22.61], [-3.13, -5.5, 22.54], [-1.66, -4.66, 24.12], [-0.12, -4.96, 36.42], [1.25, -5.22, 34.38], [-0.12, -4.96, 32.33], [1.25, -5.23, 30.36], [-0.11, -4.96, 28.25], [1.25, -5.23, 26.28], [2.17, -4.17, 36.42], [-2.86, -4.43, 34.38], [2.17, -4.17, 32.33], [-2.86, -4.43, 30.35], [2.16, -4.16, 28.28], [-2.88, -4.4, 26.34], [0.34, -2.58, 36.42], [-4.69, -2.85, 34.38], [0.34, -2.58, 32.33], [-4.69, -2.85, 30.35], [0.34, -2.57, 28.27], [-4.7, -2.86, 26.32], [-1.94, -3.37, 36.42], [-0.57, -3.64, 34.38], [-1.94, -3.37, 32.33], [-0.57, -3.64, 30.35], [-1.93, -3.38, 28.29], [-0.57, -3.64, 26.3], [-3.77, -1.79, 36.42], [-2.4, -2.06, 34.38], [-3.77, -1.79, 32.33], [-2.4, -2.06, 30.35], [-3.77, -1.79, 28.28], [-2.36, -2.06, 26.36], [-5.6, -0.21, 36.42], [-4.23, -0.47, 34.38], [-5.6, -0.21, 32.33], [-4.23, -0.47, 30.34], [-5.6, -0.21, 28.26], [-4.23, -0.47, 26.29], [-1.49, -1.0, 36.42], [-0.12, -1.26, 34.38], [-1.49, -1.0, 32.33], [-0.12, -1.26, 30.35], [-1.47, -0.99, 28.27], [-0.1, -1.25, 26.28]], "largest_force_eV_per_A": 0.025}, "notes_on_the_results": {"warnings": ["Alone, the slab of AgScO₂ has states deep in its gap, as a face that isn't fully reconstructed does. Its bare levels, the dipole and the work may therefore be far from a real surface's, and so may the line-up where the crystals hardly bond.", "The joined cell has rearranged, moving an atom of Ag in AgScO₂ by 2.2 Å, and another search could end elsewhere.", "Alone, the slab of AgScO₂ has rearranged, moving an atom of Ag by 1.8 Å. Its bare levels are that slab's, and the work is measured against it."]}, "run_times": ["structure search with the learned potential PET-MAD and D3 (90 atoms): 182 s on 16 vCPUs (Intel Xeon).", "r²SCAN+rVV10 potentials and edges of a bulk crystal in our DFT code (4 atoms): 5 s on 16 vCPUs (AMD EPYC).", "HSE06 band edges of a bulk crystal in our DFT code (4 atoms): 9 s on 16 vCPUs (AMD EPYC).", "r²SCAN+rVV10 relaxation of a slab in our DFT code, 3 runs (42 to 90 atoms): 56 to 1,017 s each on 16 vCPUs (AMD EPYC).", "r²SCAN+rVV10 single point of a slab in our DFT code, 3 runs (42 to 90 atoms): 50 to 658 s each on 16 vCPUs (AMD EPYC)."]}